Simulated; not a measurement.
{"formula": "FrBiO3", "space_group": "R-3", "property": "orbital make-up of the electronic states", "method": {"name": "r²SCAN, with Löwdin's projections of the states", "program": "our DFT code", "known_error": "In our tests on 61 crystals, our DFT code and VASP agreed within 0.05 eV on a centre and 1 point on a share nine times in ten, but another choice of orbitals often changes a share by 10 to 60% of itself, and typically moves a centre by 0.1 eV, or by 0.3 for an early metal's d and 0.7 for a metal's p."}, "notes": ["Our DFT code projects the states on free atoms' orbitals, made orthogonal by Löwdin's method, and our own script averages over energy, so counts and shares are approximate.", "A shell's centre is the mean energy of the middle 80% of its filled states, over all its element's atoms, and its marks are the means around their 10% and 90% points. Its count includes its share of the bonds, so a formally empty shell has one too.", "What a shell has below the lowest energy that is counted, as in the 2s bands of N, O and F, is left out, so its count can be short.", "Energies are from the valence-band top, and states are counted down to −12 eV, or −17 for Bi 6s. A shell may have gaps between its marks, so its centre is a mean and needn't be a level. Weight in a distant band can pull a mark far out, and the centre too.", "The shares of the highest filled and the lowest empty state are means over any states that are degenerate with them. Those within 0.3 eV can differ, since a flatter band nearby can outweigh that state.", "The rest of the states lies in shells that aren't named, such as most elements' outer s, or in no orbital, as between the atoms. Most metals' empty p shells aren't projected on, so their neighbours' counts and shares take in part of that weight.", "These states are calculated without spin–orbit coupling, which would split Bi 6p.", "The remaining notes are on the crystal's structure and ground state.", "Nearly all the compounds of Fr from which the hull is built are copies of like elements' compounds, so a missing competing phase is likelier than usual.", "The gap in r²SCAN is typically 20 to 30% too narrow, by our tests."], "structure": {"cell": {"a": 5.797, "c": 22.419}, "sites": [["Fr", "6c", 0, 0, 0.1263], ["Bi", "6c", 0, 0, 0.3341], ["O", "18f", 0.002, 0.4183, 0.9448]], "relaxed_in": "r²SCAN", "starting_structure": "a guess, made by putting other elements into another crystal's structure, with its cell estimated from like compounds, by learned potentials and a fit to DFT's volumes"}, "values": {"filled_shells": {"Bi 6s": {"electrons_per_atom": 1.0, "centre_eV": -8.18, "lower_mark_eV": -9.4, "upper_mark_eV": -6.8}, "Bi 6p": {"electrons_per_atom": 1.1, "centre_eV": -3.09, "lower_mark_eV": -4.2, "upper_mark_eV": -2.0}, "O 2p": {"electrons_per_atom": 5.0, "centre_eV": -1.26, "lower_mark_eV": -4.3, "upper_mark_eV": -0.1}}, "shares_within_0.3_eV_of_the_valence_band_top_percent": {"O 2p": 95, "the rest": 5}, "shares_within_0.3_eV_of_the_conduction_band_bottom_percent": {"O 2p": 53, "Bi 6s": 22, "the rest": 25}, "shares_of_the_highest_filled_state_percent": {"O 2p": 95, "the rest": 5}, "shares_of_the_lowest_empty_state_percent": {"O 2p": 49, "Bi 6s": 21, "the rest": 30}}, "ground_state": {"method": "r²SCAN", "program": "our DFT code", "energy_above_hull_meV_per_atom": 0, "magnetic_order": "none"}, "run_times": {"this_property": ["Our DFT code, r²SCAN single point with density of states (10 atoms, 5×5×5 k-mesh, 12×12×12 k-mesh for the density of states): 28 s on 16 vCPUs (Intel Xeon)."]}}